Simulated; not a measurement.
{"material": "P-62m TaN(11-20) on I-4 InPS₄(100)", "family": "metals on semiconductors and insulators", "design": {"substrate": "InPS4", "film": "TaN", "fit": 1}, "method": "One abrupt interface between two stoichiometric slabs in vacuum, at 0 K, with the film strained to the substrate. Indices are on the axes of each space group's standard setting. Each crystal was relaxed beforehand in r²SCAN+rVV10 in VASP. The learned potential PET-MAD ranked its faces and endings, and with D3 chose the arrangement, and but for magnetic metals and some other magnets set the film's thinning and inner displacements and each slab's far face, which DFT holds as they are. r²SCAN+rVV10 in our DFT code (PAW, 480 eV, dipole correction) relaxed up to 6 Å on each side of the interface, and the same atoms of each slab alone, for up to three pairs of endings. The values are those of the pair with the highest work of separation less the cost of its two cuts, which is the potential's. That pair's bare film is then compared, by its shape, with a table, made once beforehand, of the substrates that this library's calculations relaxed for the same cut of its face. Here the most like of them lies clearly above the lowest in a cell that tiles this one, of those with no more paired anions. So the film is also started from that lowest slab, strained to fit, and relaxed and run in the same way as the search's. It ends 0.59 J/m² lower, so the work of separation, the film's bare levels and the dipole are that film's. Band edges are those of the unstrained bulk crystals in HSE06, plus any spin–orbit shift, lined up by the atoms' potentials in each slab's middle, and followed to the interface along any field there. The spin–orbit shifts of InPS₄ are from r²SCAN in VASP.", "check_against_measurements": {"summary": "The barriers were compared with published measurements on 249 pairs, whatever face was measured and with a pair's two barriers related by its measured gap, and were 0.45 eV off for electrons and 0.53 for holes (root mean square), with the largest misses on wide gaps. Their differences between two substrates under one metal beat predicting none, though for electrons only narrowly without the gaps of over 5 eV, but those between two metals on one substrate didn't: they were 0.44 eV off against 0.38, though 70% of those measured at 0.2 eV or more had the right sign. The works were compared with those of 62 pairs, mostly from liquid drops on ceramics or glass and then raised by 28% (the median by which the solid metals' calculated surface energies exceed their liquids' measured surface tensions), and were 0.76 J/m² too high on average, most of all on nitrides, SiC and diamond, and their differences were worse than predicting none (1.04 against 0.54 J/m²). The dipole is unchecked. Where two metals' barriers were calculated to differ by 0.65 eV or more, the measured difference was typically a third of that, so a ranking of metals is the calculation's, and may not hold in real contacts. The 25 electron barriers that were calculated at 0.6 eV or less, with 1.5 eV or more for holes, were 0.5 eV too low on average. About a fifth of the library was added after this comparison: most of its magnets, ordered alloys and semimetals, every crystal of over 24 atoms, and those with Pr, Nd or a noble gas. Eleven electron barriers with those metals, seven of them Cr's, were then 0.77 eV off, or 0.43 without Cr on BN, which was 2.2 eV too low. Three more were stopped unfinished.", "properties": {"electron barrier": {"bar": "missed, with an error in a change of substrate of 0.63 eV, against a bar of 0.40 and 1.31 for predicting no change", "least_change_taken_as_resolved": "0.65 eV"}, "hole barrier": {"bar": "missed, with an error in a change of substrate of 0.80 eV, against a bar of 0.40 and 1.71 for predicting no change", "least_change_taken_as_resolved": "0.8 eV"}}, "failed": {"a barrier's change between two metals on one substrate": "an error of 0.44 eV, against a bar of 0.40 and 0.38 for predicting no change", "work of separation": "an error in a change of 1.04 J/m², against a bar of 0.45 and 0.54 for predicting no change"}}, "known_limit": "Against measurements of liquid metals on crystals with a gap, this method's works of separation did worse than predicting no change. They are those of ideal, clean faces, and can be many times the measured ones, above all on diamond, SiC and nitrides. Our DFT code often warns that a k-mesh, which is shifted off Γ, lacks the crystal's symmetry. For 107 bulk crystals with that warning, the HSE06 gaps were within 0.1 eV of VASP's. Its effect on the slabs is untested.", "warnings": ["Nothing tests how far the two crystals would react in time, or whether this interface could be grown. Other faces, endings or oxygen contents can give very different values."], "caution": "Some of these results are doubtful; see the notes after them.", "substrate": {"formula": "InPS4", "space_group": "I-4", "lattice_lengths_A": [5.637, 5.637, 9.058], "face": "(100)", "cells_in_the_ending": 1, "outer_planes_before_relaxing": "S₂, InP at 1.3 Å, S₂ at 2.6 Å, S₂ at 2.9 Å (the cut goes through a plane of S₃, and leaves it partly filled, with S₂)", "on_the_relaxed_bare_face": "each element's outermost atom lies at a depth of 0.0 Å for S, 1.2 Å for P and 2.0 Å for In", "hse06_gap_eV": 3.47, "r2scan_rvv10_gap_without_spin_orbit_coupling_eV": 2.81, "spin_orbit_coupling_included": true, "bare_ionisation_energy_eV": 7.36, "bare_electron_affinity_eV": 3.9}, "film": {"formula": "TaN", "space_group": "P-62m", "lattice_lengths_A": [5.193, 5.193, 2.905], "face": "(11-20)", "cells_in_the_ending": 1, "outer_planes_before_relaxing": "N₂, N at 0.5 Å, Ta₃ at 1.0 Å, N₂ at 2.6 Å", "on_the_relaxed_bare_face": "each element's outermost atom lies at a depth of 0.0 Å for N and 0.6 Å for Ta", "note": "The lattice lengths are the unstrained crystal's, and the bare levels the strained film's.", "bare_work_function_eV": 5.03}, "fit": "2 cells of TaN(11-20) on 1 of InPS₄(100), with [0001] along [010], in 51.1 Å² and 102 atoms; the film is strained by +0.7% and −3.0% in the plane and +0.7% along its normal", "values": {"electron_barrier_eV": null, "hole_barrier_eV": null, "work_of_separation_J_per_m2": null, "shortest_distance_across_A": null, "interface_dipole_eV": null}, "standard_errors": {}, "definitions": {"electron_barrier_eV": "The substrate's conduction edge less the Fermi level.", "hole_barrier_eV": "The Fermi level less the substrate's valence edge.", "work_of_separation_J_per_m2": "The energy to part the interface into two relaxed slabs, with the film still strained.", "shortest_distance_across_A": "The shortest distance between an atom of the substrate and one of the film.", "interface_dipole_eV": "How far joining raises the film's levels against the substrate's, from where a common vacuum level puts them."}, "search": ["InPS₄ ends, before relaxing and in one cell of its face, in S₂, InP at 1.3 Å, S₂ at 2.6 Å, S₂ at 2.9 Å (the cut goes through a plane of S₃, and leaves it partly filled, with S₂)", "TaN ends, before relaxing and in one cell of its face, in N₂, N at 0.5 Å, Ta₃ at 1.0 Å, N₂ at 2.6 Å"], "other_endings": [], "bonding": null, "structure": {"cell_A": [[5.637, 0.0, 0.0], [0.0, 9.058, 0.0], [0.0, 0.0, 46.08]], "symbols": "S S In P S S S S In P S S S S In P S S S S In P S S S S In P S S S S In P S S S S In P S S Ta Ta Ta N N N Ta Ta Ta N N N Ta Ta Ta N N N Ta Ta Ta N N N Ta Ta Ta N N N Ta Ta Ta N N N Ta Ta Ta N N N Ta Ta Ta N N N Ta Ta Ta N N N Ta Ta Ta N N N", "substrate_atoms": 42, "positions_from_the_learned_potential_A": [[3.79, 7.94, 6.81], [1.34, 5.67, 6.96], [5.18, 8.21, 8.81], [2.59, 6.72, 7.96], [4.07, 5.72, 9.12], [1.82, 7.91, 9.52], [1.07, 3.35, 9.62], [4.23, 1.2, 9.88], [2.82, 4.53, 10.96], [5.63, 2.24, 10.96], [1.33, 1.14, 12.04], [4.55, 3.34, 12.32], [3.91, 7.87, 12.44], [1.47, 5.71, 12.7], [0.0, 0.0, 13.79], [2.82, 6.79, 13.79], [4.17, 5.71, 14.88], [1.73, 7.87, 15.14], [1.09, 3.34, 15.26], [4.29, 1.18, 15.52], [2.82, 4.53, 16.61], [0.0, 2.26, 16.61], [1.35, 1.18, 17.7], [4.55, 3.34, 17.95], [3.91, 7.87, 18.08], [1.47, 5.71, 18.33], [0.0, 0.0, 19.42], [2.82, 6.79, 19.42], [4.17, 5.71, 20.52], [1.72, 7.88, 20.76], [1.07, 3.12, 20.98], [4.28, 1.04, 21.26], [2.81, 4.44, 22.15], [5.55, 2.18, 22.39], [1.18, 1.22, 23.69], [4.43, 3.33, 23.64], [3.56, 8.32, 24.05], [1.43, 5.87, 23.59], [5.42, 0.1, 25.44], [2.69, 6.71, 24.98], [3.99, 5.53, 25.87], [1.09, 7.14, 26.22], [2.55, 2.22, 39.27], [3.96, 5.2, 38.97], [3.96, 8.29, 38.97], [2.55, 6.75, 38.97], [2.55, 3.83, 38.08], [2.55, 0.61, 38.08], [2.55, 6.74, 36.63], [3.96, 0.71, 36.47], [3.96, 3.72, 36.47], [2.55, 2.22, 35.91], [2.55, 8.46, 35.52], [2.55, 5.02, 35.52], [2.55, 2.21, 33.9], [3.96, 5.23, 33.89], [3.96, 8.26, 33.89], [2.55, 6.74, 33.33], [2.55, 3.96, 32.87], [2.55, 0.46, 32.87], [2.55, 6.74, 31.22], [3.96, 0.73, 31.3], [3.96, 3.69, 31.31], [2.55, 2.21, 30.69], [2.55, 8.57, 30.29], [2.55, 4.9, 30.32], [2.55, 2.12, 28.63], [3.94, 5.11, 28.63], [3.95, 8.27, 28.7], [2.58, 6.7, 28.55], [2.49, 3.88, 27.83], [2.6, 0.38, 27.71], [5.37, 2.22, 39.27], [1.14, 5.2, 38.97], [1.14, 8.29, 38.97], [5.37, 6.75, 38.97], [5.37, 3.83, 38.08], [5.37, 0.61, 38.08], [5.37, 6.74, 36.63], [1.14, 0.71, 36.47], [1.14, 3.72, 36.47], [5.37, 2.22, 35.91], [5.37, 8.46, 35.52], [5.37, 5.02, 35.52], [5.37, 2.21, 33.9], [1.14, 5.23, 33.89], [1.14, 8.26, 33.89], [5.37, 6.74, 33.33], [5.37, 3.96, 32.87], [5.37, 0.46, 32.87], [5.37, 6.75, 31.22], [1.14, 0.73, 31.29], [1.14, 3.69, 31.31], [5.37, 2.22, 30.68], [5.39, 8.6, 30.25], [5.35, 4.91, 30.32], [5.37, 2.14, 28.62], [1.13, 5.11, 28.72], [1.17, 8.25, 28.61], [5.34, 6.7, 28.51], [5.38, 3.88, 27.81], [5.35, 0.39, 27.59]], "relaxed_positions_A": [[3.79, 7.94, 6.81], [1.34, 5.67, 6.96], [5.18, 8.21, 8.81], [2.59, 6.72, 7.96], [4.07, 5.72, 9.12], [1.82, 7.91, 9.52], [1.07, 3.35, 9.62], [4.23, 1.2, 9.88], [2.82, 4.53, 10.96], [5.63, 2.24, 10.96], [1.33, 1.14, 12.04], [4.55, 3.34, 12.32], [3.91, 7.87, 12.44], [1.47, 5.71, 12.7], [0.0, 0.0, 13.79], [2.82, 6.79, 13.79], [4.17, 5.71, 14.88], [1.73, 7.87, 15.14], [1.09, 3.34, 15.26], [4.29, 1.18, 15.52], [2.82, 4.53, 16.61], [0.0, 2.26, 16.61], [1.35, 1.18, 17.7], [4.55, 3.34, 17.95], [3.91, 7.87, 18.08], [1.47, 5.71, 18.33], [0.0, 0.0, 19.42], [2.82, 6.79, 19.42], [4.17, 5.71, 20.52], [1.73, 7.89, 20.76], [1.07, 3.13, 20.95], [4.26, 1.07, 21.23], [2.8, 4.44, 22.16], [5.55, 2.18, 22.36], [1.19, 1.22, 23.66], [4.44, 3.33, 23.63], [3.59, 8.32, 23.97], [1.41, 5.9, 23.53], [5.39, 0.14, 25.42], [2.69, 6.73, 24.92], [3.96, 5.51, 25.8], [1.07, 7.21, 26.14], [2.54, 2.19, 39.34], [3.94, 5.17, 39.04], [3.94, 8.26, 39.03], [2.54, 6.71, 39.04], [2.54, 3.8, 38.15], [2.53, 0.58, 38.15], [2.53, 6.71, 36.69], [3.95, 0.68, 36.54], [3.95, 3.69, 36.54], [2.54, 2.19, 35.98], [2.54, 8.43, 35.59], [2.53, 4.99, 35.59], [2.53, 2.18, 33.97], [3.94, 5.2, 33.96], [3.94, 8.22, 33.96], [2.53, 6.71, 33.4], [2.54, 3.93, 32.94], [2.53, 0.43, 32.94], [2.53, 6.71, 31.33], [3.95, 0.68, 31.35], [3.94, 3.68, 31.35], [2.53, 2.18, 30.79], [2.53, 8.5, 30.35], [2.53, 4.92, 30.37], [2.53, 2.13, 28.73], [3.92, 5.11, 28.62], [3.93, 8.23, 28.72], [2.55, 6.69, 28.42], [2.47, 3.88, 27.87], [2.58, 0.4, 27.79], [5.35, 2.19, 39.34], [1.13, 5.17, 39.04], [1.12, 8.26, 39.03], [5.35, 6.71, 39.04], [5.36, 3.8, 38.15], [5.35, 0.58, 38.15], [5.35, 6.71, 36.69], [1.13, 0.68, 36.54], [1.13, 3.69, 36.54], [5.35, 2.19, 35.98], [5.35, 8.43, 35.59], [5.35, 4.99, 35.59], [5.35, 2.18, 33.97], [1.13, 5.2, 33.96], [1.13, 8.22, 33.96], [5.35, 6.71, 33.4], [5.35, 3.93, 32.94], [5.35, 0.43, 32.94], [5.36, 6.72, 31.33], [1.13, 0.68, 31.34], [1.12, 3.68, 31.36], [5.35, 2.18, 30.77], [5.36, 8.52, 30.31], [5.34, 4.93, 30.36], [5.35, 2.15, 28.7], [1.11, 5.13, 28.74], [1.15, 8.24, 28.6], [5.33, 6.69, 28.37], [5.37, 3.87, 27.85], [5.33, 0.42, 27.64]], "largest_force_eV_per_A": 0.06}, "notes_on_the_results": {"warnings": ["InPS₄'s bare levels, and so the dipole, are those of its partly filled plane, and may be far from a real surface's. So may the line-up, where the crystals hardly bond.", "Alone, the slab of TaN has rearranged, moving an atom of Ta by 1.4 Å. Its bare levels are that slab's, and the work is measured against it.", "The joined cell is the search's own, and wasn't started again from the lower bare film, so it may not be the lowest. A lower one would have a higher work, and could have another line-up and dipole.", "The comparison with measurements had each search's own bare slabs and joined cell, so it doesn't test a work that is found this way."], "why_null": "Values of work_of_separation_J_per_m2, electron_barrier_eV, hole_barrier_eV, interface_dipole_eV, shortest_distance_across_A and bonding that aren't known to be sound are left out."}, "run_times": ["structure search with the learned potential PET-MAD and D3 (102 atoms): 150 s on 16 vCPUs (Intel Xeon).", "r²SCAN+rVV10 potentials and edges of a bulk crystal in our DFT code (6 atoms): 9 s on 16 vCPUs (AMD EPYC).", "HSE06 band edges of a bulk crystal in our DFT code (6 atoms): 31 s on 16 vCPUs (Intel Xeon).", "r²SCAN+rVV10 relaxation of a slab in our DFT code, 3 runs (42 to 102 atoms): 36 to 167 s each on 16 vCPUs (AMD EPYC).", "r²SCAN+rVV10 single point of a slab in our DFT code, 3 runs (42 to 102 atoms): 46 to 151 s each on 16 vCPUs (AMD EPYC, Intel Xeon).", "r²SCAN+rVV10 relaxation of the film that starts from the table's slab in our DFT code (60 atoms): 94 s on 16 vCPUs (Intel Xeon).", "r²SCAN+rVV10 single point of the film that starts from the table's slab in our DFT code (60 atoms): 54 s on 16 vCPUs (Intel Xeon).", "HSE06 band edges of InPS₄, at listed points and over the zone, in our DFT code (6 atoms): 10 s on 16 vCPUs (AMD EPYC)."]}